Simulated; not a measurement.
{"material": "F-43m CdS(100) on Fm-3m NdN(100)", "family": "junctions of semiconductors and insulators", "design": {"substrate": "NdN", "film": "CdS F-43m", "fit": 1}, "method": "One abrupt interface between two stoichiometric slabs in vacuum, at 0 K, with the film strained to the substrate. Indices are on the axes of each space group's standard setting. Each crystal was relaxed beforehand in r²SCAN+rVV10 in VASP. The learned potential PET-MAD ranked its faces and endings, and with D3 chose the arrangement, and but for magnetic metals and some other magnets set the film's thinning and inner displacements and each slab's far face, which DFT holds as they are. r²SCAN+rVV10 in our DFT code (PAW, 480 eV, dipole correction) relaxed up to 6 Å on each side of the interface, and the same atoms of each slab alone, for up to three pairs of endings. The values are those of the pair with the highest work of separation less the cost of its two cuts, which is the potential's less what the bare slabs gain in DFT. Band edges are those of the unstrained bulk crystals in HSE06, plus any spin–orbit shift from r²SCAN in VASP, lined up by the atoms' potentials in each slab's middle, and followed to the interface along any field there.", "check_against_measurements": {"summary": "The valence offsets were compared with published measurements on 103 pairs, whatever face was measured, and the conduction offsets on 40, many of them derived from measured gaps. They were 0.91 and 0.93 eV off (root mean square). Half of the valence offsets were within 0.38 eV, but 19 missed by over 1 eV, and the worst by 3.9 eV. Sorted afterwards, those with a face that is said to be made neutral by a partly filled plane, or with a warning of a field, did no better than predicting no change, and those with a gap of over 6 eV were about 1.2 eV off. The work and the dipole are unchecked. About a fifth of the library was added after this comparison: most of its magnets, ordered alloys and semimetals, every crystal of over 24 atoms, and those with Pr, Nd or a noble gas.", "properties": {"valence offset": {"bar": "missed, with a mean error in a change of 0.92 eV, against a bar of 0.35 and 1.76 for predicting no change", "least_change_taken_as_resolved": "0.95 eV"}, "conduction offset": {"bar": "missed, with a mean error in a change of 0.70 eV, against a bar of 0.35 and 1.42 for predicting no change", "least_change_taken_as_resolved": "0.95 eV"}}}, "known_limit": "Our DFT code often warns that a k-mesh, which is shifted off Γ, lacks the crystal's symmetry. For 107 bulk crystals with that warning, the HSE06 gaps were within 0.1 eV of VASP's. Its effect on the slabs is untested.", "warnings": ["The 4f electrons of Nd are held in the core, as for a trivalent atom, by pslibrary's PAW files with an added f projector that was set by agreement with VASP.", "In real NdN, 4f levels can lie inside this gap, which may then be narrower, and neither code has them.", "Nothing tests how far the two crystals would react in time, or whether this interface could be grown. Other faces, endings or oxygen contents can give very different values."], "caution": "Some of these results are doubtful; see the notes after them.", "substrate": {"formula": "NdN", "space_group": "Fm-3m", "lattice_lengths_A": [5.144, 5.144, 5.144], "face": "(100)", "cells_in_the_ending": 1, "outer_planes_before_relaxing": "NdN, NdN at 2.6 Å", "on_the_relaxed_bare_face": "each element's outermost atom lies at a depth of 0.0 Å for Nd and 0.1 Å for N", "hse06_gap_eV": 0.5, "r2scan_rvv10_gap_without_spin_orbit_coupling_eV": 0.09, "spin_orbit_coupling_included": true, "bare_ionisation_energy_eV": 3.57, "bare_electron_affinity_eV": 3.08}, "film": {"formula": "CdS", "space_group": "F-43m", "lattice_lengths_A": [5.862, 5.862, 5.862], "face": "(100)", "cells_in_the_ending": 2, "outer_planes_before_relaxing": "Cd, S₂ at 1.5 Å, Cd₂ at 2.9 Å", "on_the_relaxed_bare_face": "each element's outermost atom lies at a depth of 0.0 Å for Cd and 0.2 Å for S", "note": "The lattice lengths are the unstrained crystal's, and the bare levels the strained film's.", "hse06_gap_eV": 2.11, "r2scan_rvv10_gap_without_spin_orbit_coupling_eV": 1.5, "spin_orbit_coupling_included": true, "bare_ionisation_energy_eV": 6.12, "bare_electron_affinity_eV": 4.01}, "fit": "4 cells of CdS(100) on 5 of NdN(100), with [01-1] along [01-3], in 66.2 Å² and 154 atoms; the film is strained by −1.9% and −1.9% in the plane and +2.9% along its normal", "values": {"valence_offset_eV": -1.33, "conduction_offset_eV": 0.29, "work_of_separation_J_per_m2": 1.06, "shortest_distance_across_A": 2.23, "interface_dipole_eV": 1.22, "alignment": "straddling (type I), with the lower conduction edge in NdN and the higher valence edge in NdN"}, "standard_errors": {}, "definitions": {"valence_offset_eV": "The film's valence edge less the substrate's.", "conduction_offset_eV": "The film's conduction edge less the substrate's.", "work_of_separation_J_per_m2": "The energy to part the interface into two relaxed slabs, with the film still strained.", "shortest_distance_across_A": "The shortest distance between an atom of the substrate and one of the film.", "interface_dipole_eV": "How far joining raises the film's levels against the substrate's, from where a common vacuum level puts them."}, "search": ["the learned potential PET-MAD, with D3's dispersion, relaxed 32 placings of 2 pairs of endings, and has a work of separation of 1.14 J/m² for this one", "NdN ends, before relaxing and in one cell of its face, in NdN, NdN at 2.6 Å", "CdS(100) is made neutral by a partly filled outer plane, and ends, before relaxing and in 2 cells of its face, in Cd, S₂ at 1.5 Å, Cd₂ at 2.9 Å", "the potential has no spin, and was given La in place of Nd"], "other_endings": ["in the same DFT with CdS ending in S, Cd₂ at 1.5 Å, S₂ at 2.9 Å, which ranks 0.85 J/m² behind: valence offset −2.08 eV, conduction offset −0.47 eV, dipole +2.06 eV and work of separation 0.51 J/m², with a bare ionisation energy of 7.71 eV for CdS and S–Nd nearest across (its joined cell's furthest atom, of Cd, moved 0.68 Å; less sure, for a field in a slab and charge in r²SCAN's own bands)"], "bonding": "shortest distance across 2.23 Å (Cd–N, the film's atom first); contacts within 1.17 times their covalent radii and 0.7 Å of both atoms' shortest: Cd–N 3.0 per nm² at 2.23 Å, S–Nd 9.1 per nm² at 3.07–3.48 Å", "structure": {"cell_A": [[3.638, 7.275, 0.0], [-7.275, 3.638, 0.0], [0.0, 0.0, 60.48]], "symbols": "Nd N Nd N Nd N Nd N Nd N Nd N Nd N Nd N Nd N Nd N Nd N Nd N Nd N Nd N Nd N Nd N Nd N Nd N Nd N Nd N Nd N Nd N Nd N Nd N Nd N Nd N Nd N Nd N Nd N Nd N Nd N Nd N Nd N Nd N Nd N Nd N Nd N Nd N Nd N Nd N Nd N Nd N Nd N Nd N Nd N Cd S S Cd Cd S S Cd Cd S S Cd Cd S S Cd Cd S S Cd Cd S S Cd Cd S S Cd Cd S S Cd Cd S S Cd Cd S S Cd Cd S S Cd Cd S S Cd Cd S S Cd Cd S S Cd Cd S S Cd Cd S S Cd", "substrate_atoms": 90, "positions_from_the_learned_potential_A": [[-3.64, 3.64, 7.67], [-1.82, 5.45, 7.79], [-1.82, 5.46, 10.27], [-3.64, 3.64, 10.16], [-3.64, 3.64, 12.93], [-1.82, 5.46, 12.93], [-1.82, 5.46, 15.5], [-3.64, 3.64, 15.5], [-3.64, 3.64, 18.07], [-1.82, 5.46, 18.07], [-1.82, 5.46, 20.64], [-3.64, 3.64, 20.64], [-3.64, 3.64, 23.22], [-1.82, 5.46, 23.22], [-1.8, 5.45, 25.84], [-3.65, 3.62, 25.93], [-3.57, 3.66, 28.51], [-1.88, 5.42, 28.22], [-3.64, 7.28, 7.67], [-1.82, 9.09, 7.79], [-1.82, 9.09, 10.27], [-3.64, 7.28, 10.16], [-3.64, 7.28, 12.93], [-1.82, 9.09, 12.93], [-1.82, 9.09, 15.5], [-3.64, 7.28, 15.5], [-3.64, 7.28, 18.07], [-1.82, 9.09, 18.07], [-1.82, 9.09, 20.64], [-3.64, 7.28, 20.64], [-3.64, 7.28, 23.22], [-1.82, 9.09, 23.22], [-1.82, 9.09, 25.91], [-3.64, 7.3, 25.9], [-3.64, 7.16, 28.5], [-1.83, 9.05, 28.46], [-7.27, 3.64, 7.67], [-5.46, 5.45, 7.79], [-5.46, 5.46, 10.27], [-0.0, 0.0, 10.16], [0.0, 0.0, 12.93], [-5.46, 5.46, 12.93], [-5.46, 5.46, 15.5], [-7.28, 3.64, 15.5], [-7.28, 3.64, 18.07], [-5.46, 5.46, 18.07], [-5.46, 5.46, 20.64], [0.0, 0.0, 20.64], [-7.28, 3.64, 23.22], [-5.46, 5.46, 23.22], [-5.46, 5.46, 25.86], [-3.63, 10.89, 25.91], [0.01, 0.1, 28.5], [-5.46, 5.45, 28.28], [0.0, 3.64, 7.67], [1.82, 5.45, 7.79], [1.82, 5.46, 10.27], [-0.0, 3.64, 10.16], [0.0, 3.64, 12.93], [1.82, 5.46, 12.93], [1.82, 5.46, 15.5], [0.0, 3.64, 15.5], [0.0, 3.64, 18.07], [1.82, 5.46, 18.07], [1.82, 5.46, 20.64], [0.0, 3.64, 20.64], [0.0, 3.64, 23.22], [1.82, 5.46, 23.22], [1.82, 5.45, 25.92], [0.02, 3.66, 25.93], [-0.07, 3.61, 28.53], [1.82, 5.5, 28.46], [0.0, 7.28, 7.67], [-1.82, 1.81, 7.79], [-1.82, 1.82, 10.27], [-0.0, 7.28, 10.16], [0.0, 7.28, 12.93], [-1.82, 1.82, 12.93], [-1.82, 1.82, 15.5], [0.0, 7.28, 15.5], [0.0, 7.28, 18.07], [-1.82, 1.82, 18.07], [-1.82, 1.82, 20.64], [0.0, 7.28, 20.64], [0.0, 7.28, 23.22], [-1.82, 1.82, 23.22], [-1.83, 1.82, 25.84], [0.0, 7.28, 25.99], [0.0, 7.28, 28.56], [-1.76, 1.85, 28.22], [-0.9, 0.92, 52.81], [0.13, 2.99, 52.57], [1.7, 6.12, 52.58], [-1.82, 3.64, 51.04], [0.0, 7.27, 51.04], [-0.92, 5.46, 49.52], [-4.53, 7.27, 49.52], [-2.73, 6.36, 48.03], [0.91, 4.54, 48.03], [0.0, 2.72, 46.52], [1.82, 6.36, 46.52], [-3.64, 9.09, 45.01], [0.0, 7.27, 45.01], [-0.91, 5.45, 43.5], [-4.55, 7.27, 43.5], [-0.91, 0.91, 41.99], [0.91, 4.54, 41.99], [0.0, 2.72, 40.48], [1.82, 6.36, 40.48], [-1.82, 3.63, 38.98], [0.0, 7.27, 38.98], [-0.91, 5.45, 37.47], [-4.55, 7.27, 37.47], [-0.91, 0.91, 35.96], [0.91, 4.54, 35.96], [-0.0, 2.74, 34.38], [1.72, 6.41, 34.51], [-3.64, 9.09, 33.3], [-0.01, 7.26, 32.88], [-0.6, 5.36, 31.31], [-3.98, 7.17, 31.55], [1.84, 5.38, 30.72], [-2.72, 6.37, 52.81], [-1.69, 8.45, 52.57], [-3.76, 4.3, 52.58], [-3.64, 9.1, 51.04], [-5.45, 5.46, 51.04], [-6.37, 3.64, 49.52], [-2.71, 1.81, 49.52], [-0.91, 0.91, 48.03], [-4.55, 2.72, 48.03], [-1.82, 8.18, 46.52], [-3.64, 4.54, 46.52], [-1.82, 3.63, 45.01], [-5.46, 5.45, 45.01], [-6.36, 3.63, 43.5], [-2.73, 1.82, 43.5], [-2.73, 6.36, 41.99], [-4.55, 2.72, 41.99], [-1.82, 8.18, 40.48], [-3.64, 4.54, 40.48], [-3.64, 9.09, 38.98], [-5.46, 5.45, 38.98], [-6.36, 3.63, 37.47], [-2.73, 1.82, 37.47], [-2.73, 6.36, 35.96], [-4.55, 2.72, 35.96], [-1.72, 8.14, 34.51], [-3.63, 4.53, 34.38], [-1.82, 3.62, 32.82], [-5.45, 5.45, 32.86], [-6.93, 3.74, 31.55], [-3.04, 1.89, 31.3], [-1.83, 9.17, 30.72]], "relaxed_positions_A": [[-3.64, 3.64, 7.67], [-1.82, 5.45, 7.79], [-1.82, 5.46, 10.27], [-3.64, 3.64, 10.16], [-3.64, 3.64, 12.93], [-1.82, 5.46, 12.93], [-1.82, 5.46, 15.5], [-3.64, 3.64, 15.5], [-3.64, 3.64, 18.07], [-1.82, 5.46, 18.07], [-1.82, 5.46, 20.64], [-3.64, 3.64, 20.64], [-3.64, 3.64, 23.22], [-1.82, 5.46, 23.22], [-1.8, 5.47, 25.78], [-3.65, 3.61, 25.85], [-3.56, 3.67, 28.33], [-1.9, 5.43, 28.13], [-3.64, 7.28, 7.67], [-1.82, 9.09, 7.79], [-1.82, 9.09, 10.27], [-3.64, 7.28, 10.16], [-3.64, 7.28, 12.93], [-1.82, 9.09, 12.93], [-1.82, 9.09, 15.5], [-3.64, 7.28, 15.5], [-3.64, 7.28, 18.07], [-1.82, 9.09, 18.07], [-1.82, 9.09, 20.64], [-3.64, 7.28, 20.64], [-3.64, 7.28, 23.22], [-1.82, 9.09, 23.22], [-1.84, 9.1, 25.84], [-3.65, 7.3, 25.82], [-3.64, 7.16, 28.37], [-1.83, 9.04, 28.34], [-7.27, 3.64, 7.67], [-5.46, 5.45, 7.79], [-5.46, 5.46, 10.27], [-0.0, 0.0, 10.16], [0.0, 0.0, 12.93], [-5.46, 5.46, 12.93], [-5.46, 5.46, 15.5], [-7.28, 3.64, 15.5], [-7.28, 3.64, 18.07], [-5.46, 5.46, 18.07], [-5.46, 5.46, 20.64], [0.0, 0.0, 20.64], [-7.28, 3.64, 23.22], [-5.46, 5.46, 23.22], [-5.46, 5.46, 25.79], [-3.63, 10.89, 25.83], [0.01, 0.12, 28.38], [-5.46, 5.46, 28.18], [0.0, 3.64, 7.67], [1.82, 5.45, 7.79], [1.82, 5.46, 10.27], [-0.0, 3.64, 10.16], [0.0, 3.64, 12.93], [1.82, 5.46, 12.93], [1.82, 5.46, 15.5], [0.0, 3.64, 15.5], [0.0, 3.64, 18.07], [1.82, 5.46, 18.07], [1.82, 5.46, 20.64], [0.0, 3.64, 20.64], [0.0, 3.64, 23.22], [1.82, 5.46, 23.22], [1.84, 5.45, 25.84], [0.02, 3.66, 25.85], [-0.07, 3.6, 28.33], [1.83, 5.51, 28.34], [0.0, 7.28, 7.67], [-1.82, 1.81, 7.79], [-1.82, 1.82, 10.27], [-0.0, 7.28, 10.16], [0.0, 7.28, 12.93], [-1.82, 1.82, 12.93], [-1.82, 1.82, 15.5], [0.0, 7.28, 15.5], [0.0, 7.28, 18.07], [-1.82, 1.82, 18.07], [-1.82, 1.82, 20.64], [0.0, 7.28, 20.64], [0.0, 7.28, 23.22], [-1.82, 1.82, 23.22], [-1.84, 1.81, 25.78], [0.0, 7.28, 25.89], [0.0, 7.28, 28.39], [-1.74, 1.85, 28.13], [-0.9, 0.91, 52.73], [0.13, 2.99, 52.49], [1.7, 6.11, 52.49], [-1.82, 3.63, 50.96], [0.0, 7.27, 50.96], [-0.92, 5.45, 49.44], [-4.53, 7.26, 49.44], [-2.73, 6.36, 47.94], [0.91, 4.54, 47.94], [0.0, 2.72, 46.43], [1.82, 6.36, 46.43], [-3.64, 9.08, 44.93], [0.0, 7.27, 44.93], [-0.91, 5.45, 43.42], [-4.55, 7.27, 43.42], [-0.91, 0.9, 41.91], [0.91, 4.54, 41.91], [0.0, 2.72, 40.4], [1.82, 6.36, 40.4], [-1.82, 3.63, 38.89], [0.0, 7.27, 38.89], [-0.91, 5.45, 37.38], [-4.55, 7.27, 37.38], [-0.91, 0.9, 35.87], [0.91, 4.54, 35.87], [-0.0, 2.72, 34.31], [1.74, 6.39, 34.43], [-3.64, 9.09, 33.15], [-0.01, 7.26, 32.82], [-0.64, 5.38, 31.23], [-3.99, 7.17, 31.43], [1.76, 5.32, 30.56], [-2.72, 6.37, 52.73], [-1.69, 8.44, 52.49], [-3.76, 4.29, 52.49], [-3.64, 9.09, 50.96], [-5.45, 5.45, 50.96], [-6.37, 3.64, 49.44], [-2.72, 1.81, 49.44], [-0.91, 0.9, 47.94], [-4.55, 2.72, 47.94], [-1.82, 8.17, 46.43], [-3.64, 4.54, 46.43], [-1.82, 3.63, 44.93], [-5.46, 5.45, 44.93], [-6.37, 3.63, 43.42], [-2.73, 1.81, 43.42], [-2.73, 6.36, 41.91], [-4.55, 2.72, 41.91], [-1.82, 8.17, 40.4], [-3.64, 4.54, 40.4], [-3.64, 9.08, 38.89], [-5.46, 5.45, 38.89], [-6.37, 3.63, 37.38], [-2.73, 1.81, 37.38], [-2.73, 6.36, 35.87], [-4.55, 2.72, 35.87], [-1.74, 8.14, 34.43], [-3.63, 4.53, 34.31], [-1.82, 3.62, 32.73], [-5.45, 5.45, 32.76], [-6.92, 3.74, 31.43], [-2.99, 1.85, 31.23], [-1.76, 9.22, 30.56]], "largest_force_eV_per_A": 0.072}, "notes_on_the_results": {"warnings": ["CdS's bare levels, and so the dipole, are those of its partly filled plane, and may be far from a real surface's. So may the line-up, where the crystals hardly bond.", "The joined cell has rearranged, moving an atom of Cd in CdS by 1.4 Å, and another search could end elsewhere.", "Alone, the slab of CdS has rearranged, moving an atom of Cd by 1.3 Å. Its bare levels are that slab's, and the work is measured against it."]}, "run_times": ["structure search with the learned potential PET-MAD and D3 (154 atoms): 208 s on 16 vCPUs (AMD EPYC).", "r²SCAN+rVV10 potentials and edges of a bulk crystal in our DFT code, 2 runs (2 atoms): 6 to 13 s each on 16 vCPUs (Intel Xeon).", "HSE06 band edges of a bulk crystal in our DFT code (2 atoms): 11 s on 16 vCPUs (Intel Xeon).", "HSE06 band edges of a bulk crystal in our DFT code (2 atoms): 7 s on 16 vCPUs (Intel Xeon).", "r²SCAN+rVV10 relaxation of a slab in our DFT code, 5 runs (64 to 154 atoms): 31 to 937 s each on 16 vCPUs (Intel Xeon).", "r²SCAN+rVV10 single point of a slab in our DFT code, 5 runs (64 to 154 atoms): 125 to 1,166 s each on 16 vCPUs (Intel Xeon)."]}